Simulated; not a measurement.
{"reaction": "NiCp2 + HCOOH → Ni(HCOO)Cp + CpH", "what": "Protolysis in the gas: the HCOO of HCOOH takes the place of Cp on Ni, and that leaves with its H.", "abbreviations": {"CpH": "cyclopentadiene, C5H6", "Cp": "cyclopentadienyl, C5H5", "HCOO": "formate"}, "about": "One reaction of two uncharged molecules in the gas. The first is a precursor for atomic layer or chemical vapour deposition, a fragment of one or the product of its earlier exchanges, and the other a co-reactant, etchant, by-product or radical that it may meet. Such reactions run where doses overlap, and are only analogues of those on a surface. The reaction was listed by rule, so the same pair may react faster in another way, and its molecules may never have been made. Each is taken as a monomer, though some, such as BH3 and many of Al's, dimerise. Formulas show which atoms are joined, and no multiple bonds.", "method": {"program": "PySCF 2.15.1, in Gaussian basis sets with density fitting. Elements beyond Kr have scalar-relativistic core potentials, and lighter ones no relativity.", "search": "The learned potential OrbMol-v2 searched each molecule's shapes, conformers and spins. It sought the path from random guesses with the bonds half made, and by drawing the free molecules together, and followed each saddle down on both sides. Isomers of one complex are taken to interconvert freely.", "structures": "The lowest few forms of each molecule and the lowest path's saddles were relaxed in ωB97X-D3(BJ), in def2-TZVP with def2-SVP on C and H. So were that path's intermediates, and the reactants' complex and the deepest one where the potential binds them by over 34 kJ/mol, in one whole spin. That functional also gave the harmonic vibrations (by finite differences), the dipoles, the Mayer bond orders and the Hirshfeld charges, whose free atoms are spherical, spin-restricted Hartree–Fock ones.", "energies": "Single points on those structures in def2-TZVPD, with no counterpoise correction. ωB97M-V is the main method, and each molecule has the spin that is lowest in it. Open shells are unrestricted, and so is a singlet saddle, pair's complex or molecule with a partly filled d shell, where ωB97X-D3(BJ) finds that lower. Those states were tested for stability only in that functional, from which the others start. The d⁰ molecules of Cr, Ru and Os were tested too, unless a doubt says otherwise, but are taken as open shells only where all four functionals prefer that by 8 kJ/mol or more, since exact exchange favours it. Other singlet molecules are restricted and untested. r²SCAN has no exact exchange, and usually puts barriers too low. Spin–orbit coupling is left out, but for the levels of free O, OH and halogen atoms, which are from separate first-order PBE0 runs in our DFT code.", "thermal_terms": "Ideal gases at 1 bar, of rigid rotors with unscaled harmonic vibrations, each in one conformer. The entropy of modes under about 100 cm⁻¹ is damped by Grimme's formula. All the methods share these terms.", "rates": "Transition-state theory from the free reactants over each saddle, with Eckart's tunnelling. That is in series with their meeting, as hard spheres 5 Å across, and with the products' parting, by detailed balance with such a meeting (or for a single product, with its falling apart at kT/h). They're forward rates, in the limit of high pressure, with any complex in a steady state. An error of 10 kJ/mol changes one eightfold at 300 °C. The shared entropies' error can be tenfold too, and isn't in the spread."}, "known_errors": ["Against measurements on small molecules, ωB97M-V missed three of our five marks. Its reaction enthalpies are off by 7 kJ/mol on average (8%) in 27 cases with no transition metal, which passed, and by 20 (24%) in 14 with one, which missed. Its 16 rates of abstraction are off threefold on average, which passed. Its 12 other rates are off twentyfold, and their changes between like cases by 106%, which missed. The worst are its only two of transition metals: Ti(NMe2)4 with NH3 is ten million times too slow, for no known reason, and Fe(CO)4 with H2, which changes spin, 20,000 times too fast. Its 20 activation energies are off by 7 kJ/mol (42%), which missed. In that order CCSD(T), which lacks that Ti case, is off by 6%, 16%, elevenfold, eightfold and 21%. Four more cases have no calculated rate. Nearly all the rates are of silanes and germanes, and none is of Mo, W, Ru, Rh or Ir, nor of an exchange between centres, a silylation, an addition to an oxo or a transfer of O.", "In 47 random cases with a rate, most of them small, a separate search from other random starts gave one over ten times higher in 1 (2%), by 300,000 times, and over ten times lower in 2.", "DFT refines only the potential's lowest saddle for a stage, unless that fails. "], "molecules": {"NiCp2": {"spin": "triplet", "other_spins_over_it_kJ_mol": {"singlet, as one determinant that mixes spins (⟨S²⟩ is 1.01 in ωB97M-V), so the pure spin's gap can be twice this": {"ωB97M-V": 43.0, "PW6B95-D3(BJ)": 38.5, "PBE0-D3(BJ)": 39.2, "r²SCAN-D4": 33.5}}, "reacting_bonds": ["Ni–C 2.19 Å, order 0.37; summed over that group's 5 donor atoms, 1.87"], "charges_e": ["Ni +0.23"], "dipole_D": 0.0, "symmetry_number": 10}, "HCOOH": {"spin": "singlet", "reacting_bonds": ["H–O 0.97 Å, order 0.95"], "dipole_D": 1.52, "symmetry_number": 1}, "Ni(HCOO)Cp": {"spin": "triplet", "other_spins_over_it_kJ_mol": {"singlet, as one determinant that mixes spins (⟨S²⟩ is 0.70 in ωB97M-V), so the pure spin's gap can be twice this": {"ωB97M-V": 29.6, "PW6B95-D3(BJ)": 25.5, "PBE0-D3(BJ)": 28.2, "r²SCAN-D4": 15.6}}, "reacting_bonds": ["Ni–O 2.05 Å, order 0.48; summed over that group's 2 donor atoms, 0.95"], "charges_e": ["Ni +0.33"], "dipole_D": 1.45, "symmetry_number": 1}, "CpH": {"spin": "singlet", "reacting_bonds": ["H–C 1.11 Å, order 0.92"], "dipole_D": 0.49, "symmetry_number": 2}}, "reaction_enthalpy_at_298_K_kJ_mol": {"ωB97M-V": 29.7, "PW6B95-D3(BJ)": 35.9, "PBE0-D3(BJ)": 34.7, "r²SCAN-D4": 43.4, "range": "13.7 kJ/mol, 38% of their mean size", "signs": "agree"}, "of_which_zero_point_kJ_mol": -2.6, "reaction_entropy_at_298_K_J_mol_K": 34.2, "ωB97M-V_reaction_free_energy_at_1_bar_kJ_mol": {"100 °C": 17.2, "200 °C": 14.1, "300 °C": 11.2, "400 °C": 8.3}, "paths": [{"whole_spin": "triplet", "tries": 176, "path": "The lowest found. A lower one may exist.", "stages": [{"saddle_between": "the reactants' complex and the products' complex, by descents on the potential, whose saddle is like this one", "imaginary_mode_cm-1": "1408i", "enthalpy_over_the_free_reactants_at_298_K_kJ_mol": {"ωB97M-V": 68.8, "PW6B95-D3(BJ)": 74.2, "PBE0-D3(BJ)": 54.3, "r²SCAN-D4": 46.6, "range": "27.6 kJ/mol, 45% of their mean size", "signs": "agree"}, "of_which_zero_point_kJ_mol": -11.4, "entropy_at_298_K_J_mol_K": -148.4, "parting": ["Ni–C 2.27 Å, order 0.35; summed over that group's 5 donor atoms, 0.80", "H–O 1.27 Å, order 0.41"], "forming": ["Ni–O 2.01 Å, order 0.42; summed over that group's 2 donor atoms, 0.45", "H–C 1.38 Å, order 0.48"], "charge_on_the_first_reactants_atoms_e": 0.12, "spin_on_them": 1.94, "structure_Å": "Ni 0.00 0.00 0.00; C -1.31 1.77 -0.06; H -2.34 1.70 -0.40; C -0.17 2.02 -0.87; H -0.17 2.19 -1.94; C 0.99 1.98 -0.03; H 2.02 2.12 -0.35; C 0.55 1.69 1.29; H 1.20 1.57 2.17; C -0.87 1.57 1.28; H -1.49 1.33 2.13; C 1.51 -1.12 -1.27; H 1.71 -0.26 -1.91; C 1.94 -1.28 0.06; H 2.56 -0.57 0.62; C 1.59 -2.61 0.49; H 2.14 -3.13 1.29; C 1.03 -3.27 -0.66; H 0.64 -4.30 -0.67; C 0.93 -2.37 -1.70; H 0.47 -2.54 -2.67; O -1.50 -1.32 0.20; C -1.63 -2.14 1.13; H -2.66 -2.48 1.38; O -0.70 -2.65 1.82; H 0.40 -2.52 1.21"}], "lowest_complexes_found": [{"what": "the reactants' complex", "enthalpy_over_the_free_reactants_at_298_K_kJ_mol": {"ωB97M-V": -17.9, "PW6B95-D3(BJ)": -17.3, "PBE0-D3(BJ)": -17.9, "r²SCAN-D4": -19.5, "range": "2.2 kJ/mol, 12% of their mean size", "signs": "agree"}, "entropy_at_298_K_J_mol_K": -133.1, "parting": ["Ni–C 2.19 Å, order 0.38; summed over that group's 5 donor atoms, 1.92", "H–O 0.98 Å, order 0.90"], "forming": ["Ni–O 3.71 Å, order 0.00", "H–C 2.65 Å, order 0.00"], "charge_on_the_first_reactants_atoms_e": 0.02, "spin_on_them": 2.0}]}], "rates": {"°C": [100, 200, 300, 400], "log10_rate_constant_cm3_per_molecule_and_s": {"ωB97M-V": [-23.3, -21.4, -20.0, -19.1], "PW6B95-D3(BJ)": [-24.0, -22.0, -20.5, -19.5], "PBE0-D3(BJ)": [-21.3, -19.8, -18.7, -18.0], "r²SCAN-D4": [-20.6, -19.1, -18.2, -17.5], "range": [3.4, 2.9, 2.3, 2.0]}, "ωB97M-V_log10_chance_per_collision": [-13.8, -12.0, -10.7, -9.8], "ωB97M-V_limited_at_300_°C_by": "a saddle", "ωB97M-V_tunnelling_factor_at_the_highest_saddle": [4.1, 2.3, 1.8, 1.5]}, "run_times": ["search over shapes, conformers and spins, with the learned potential OrbMol-v2, 4 runs (5 to 21 atoms): 20 to 137 s each on 4 vCPUs (AMD EPYC).", "ωB97X-D3(BJ) relaxations and vibrations, and single points in four functionals, in PySCF, 2 runs (15 to 21 atoms): 2,610 to 5,911 s each on 8 vCPUs (AMD EPYC, Intel Xeon).", "ωB97X-D3(BJ) relaxations and vibrations, and single points in four functionals, in PySCF, 2 runs (5 to 11 atoms): 63 to 154 s each on 4 vCPUs (AMD EPYC).", "search for a reaction's path, with the learned potential OrbMol-v2, 2 runs (26 atoms): 1,515 to 1,726 s each on 16 vCPUs (AMD EPYC).", "ωB97X-D3(BJ) saddle search and vibrations, and single points in four functionals, in PySCF (26 atoms): 7,085 s on 16 vCPUs (AMD EPYC).", "ωB97X-D3(BJ) relaxation of a complex, its vibrations, and single points in four functionals, in PySCF (26 atoms): 3,991 s on 16 vCPUs (AMD EPYC)."]}